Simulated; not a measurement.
{"property": "local vibrational modes of a defect", "host": "wurtzite GaN", "formula": "GaN", "defect": "F on a site of N", "symbol": "F_N", "charge": "+2", "space_group_of_the_host": "P6_3mc", "series": ["Local modes of an atom on a site of N in wurtzite GaN", "Local modes of F_N in wurtzite GaN, by charge", "Local modes of F_N(+2) across hosts"], "method": "Every value is calculated by DFT, and not measured, in the plane-wave PAW program VASP 6.6.1, and is in the meta-GGA r²SCAN unless it's under another method's name. The cell has 156 sites, on the lattice of r²SCAN in our DFT code, with one mean-value k-point, a cutoff of 500 eV and the PAW files F_GW_new, Ga_d_GW and N_GW_new. Its charge has a uniform background, and its forces no correction for that. Each run began with a rough one in PBEsol, from neutral atoms, whose mismatch in charge can set off a BRMIX warning there. The form and spin that it starts from were the lowest at this charge in HSE06, in a search of many sites, shapes and spins in our DFT code, on an earlier build, in which this charge is stable for some Fermi levels. That leaves out states whose carrier spreads into the host's bands. Such a search misses a lower form in about 4% of cases. r²SCAN relaxed that start, and moved the light atom (F#1) by ±0.02 Å along three axes. The other force constants began as the perfect supercell's in r²SCAN, with guessed springs for new bonds. Those that a local mode needs were then calculated, by further moves along it, until at least 95% of it lay along calculated moves. That analysis is by our own code. To compare methods, r²SCAN, the screened hybrid HSE06 and the GGAs PBEsol and RPBE were each set to relax the defect in a cell of 72 sites with one k-point, and to move one light atom there along its stiffest axis. All keep that one lattice. Each method's own would change its values. There is no dispersion term, spin–orbit coupling, temperature or zero-point expansion of the lattice.", "lab_check": "For modes of heavier atoms, r²SCAN passed a check against 45 measured lines in semiconductors, with none in an oxide. It found no mode for one. Its harmonic values of the rest were 2.0% off on average and 9% at worst, and its changes between defects in one host were 8% off, with the right sign in 269 of the 270 that were over 3%. HSE06 was about 2% off, and PBEsol and RPBE 3 to 4% too low. Over both H and heavier atoms, 45 isotope shifts were 4.6% off. Most of the measured lines were read in abstracts, reviews and tables, and no mode in a gap of the host's bands was among them.", "known_error": "Most defects' modes in such crystals differ by under 3% between this cell and a smaller one. But among those for which the smaller was given up, as here, they differed by up to 15%, and no cell larger than this one was tried. Harder PAW files at 950 eV changed 115 defects' modes by 0.5% on average and 7% at most. Moving every atom changed three defects' by at most 0.2%. A mode near a band's edge can count as local in one cell and not in another, and one can be missed if it's weakly localised, above all in a gap, or if it lies mostly on a displaced neighbour. Under 1,000 cm⁻¹ HSE06's values, which come from its forces, are now and then rough. ", "definitions": "A local mode here lies outside the perfect crystal's phonon bands (over 1% above their top, or in a gap and 2.5% clear of them), and has at least 30% of its kinetic energy on the light atoms and their neighbours. The defect's other atoms may have modes of their own, which are given apart, and only where they were calculated and lie over 2% above the bands. The point group is that of the atoms within about 3 Å of the defect, to 0.05 Å. Modes that it makes degenerate are given as one, at their mean, since the cell's shape and its k-points can split them, and can lower the point group too. Wavenumbers are harmonic unless they're called anharmonic, and are for each element's commonest isotope. Whether a mode shows in infrared absorption or Raman scattering isn't calculated. A light atom's force constants and own wavenumbers are with every other atom held, along its three principal axes, and aren't lines of a spectrum. Its quartiles are those of the wavenumbers among which its kinetic energy along that axis is shared once all atoms move. Inside the host's bands these are rough, since they rest mostly on the perfect crystal's force constants, and are no sharp lines. A small v is a vacancy.", "notes": ["A smaller cell, of 72 sites, was tried first and given up. A light atom's bond came out 1.2% off the search's."], "structure_in_r²SCAN": {"shape": "One F lies on a 4-fold site of N, with 4 Ga at 2.20 to 2.27 Å.", "point_group": "C3v", "atoms_Å": {"F#1": "0.000 0.000 0.000", "Ga#2": "1.802 -1.039 0.705", "Ga#3": "-1.802 -1.039 0.705", "Ga#4": "0.000 2.079 0.705", "Ga#5": "0.001 0.000 -2.272"}, "largest_force_left_eV/Å": 0.01}, "electrons_in_r²SCAN": {"net_spin_μB": 0, "least_gap_within_one_spin_at_the_k_point_eV": 3.0, "energies_of_other_net_spins_above_it_unrelaxed_with_72_sites_and_one_k_point_eV": {"2 μB": 3.31}}, "top_of_the_host's_phonon_bands_in_r²SCAN": "742 cm⁻¹, from the force constants of a perfect cell of 156 sites. Those lack the long-range field of the longest longitudinal optical waves, which may lie higher, or in a gap. Without that field a gap among the optical bands can also close, and a mode in it then isn't listed.", "local_modes": "In r²SCAN none was found about F#1, whose motion is shared among the host's own modes, or only weakly localised.", "light_atoms_in_r²SCAN": [{"atom": "F#1", "neighbours_Å": {"Ga#4": 2.196, "Ga#2": 2.196, "Ga#3": 2.196, "Ga#5": 2.272}, "principal_axes": [{"axis": "-0.34 -0.94 -0.05", "force_constant_eV/Å²": 3.8, "own_wavenumber_cm⁻¹": 233, "quartiles_cm⁻¹": [210, 230, 240]}, {"axis": "-0.93 0.33 0.14", "force_constant_eV/Å²": 3.74, "own_wavenumber_cm⁻¹": 231, "quartiles_cm⁻¹": [210, 220, 240]}, {"axis": "0.12 -0.09 0.99", "force_constant_eV/Å²": 3.56, "own_wavenumber_cm⁻¹": 226, "quartiles_cm⁻¹": [200, 210, 230]}]}], "own_wavenumber_of_F#1_along_its_stiffest_axis": {"by_method_with_72_sites_and_one_k_point_cm⁻¹": {"r²SCAN": 235, "HSE06": 229, "PBEsol": 228, "RPBE": 247}, "methods'_range_as_%_of_their_mean": 8.3}, "bonds_by_method_with_72_sites_and_one_k_point_Å": {"mean from F#1 to Ga#4, Ga#2, Ga#3 and Ga#5": {"r²SCAN": 2.205, "HSE06": 2.216, "PBEsol": 2.212, "RPBE": 2.208}}, "host_crystal": {"primitive_cell_Å": ["3.1839 0.0000 0.0000", "-1.5920 2.7574 0.0000", "0.0000 0.0000 5.1846"], "supercell_matrices": {"156 sites": [[3, -1, 1], [-2, -3, 2], [1, -2, -2]], "72 sites": [[-2, 1, 1], [2, -1, 1], [3, 3, 1]]}}, "run_times": ["r²SCAN relaxation, force constants and local modes, in VASP, in the small cell (72 atoms): 1,360 s on 16 vCPUs (AMD EPYC).", "r²SCAN relaxation, force constants and local modes, in VASP, in the main cell (156 atoms): 3,284 s on 16 vCPUs (AMD EPYC).", "r²SCAN relaxation and displacements, in VASP, in the small cell (72 atoms): 377 s on 16 vCPUs (AMD EPYC).", "HSE06 relaxation and displacements, in VASP, in the small cell (72 atoms): 1,098 s on 32 vCPUs (AMD EPYC).", "PBEsol relaxation and displacements, in VASP, in the small cell (72 atoms): 294 s on 16 vCPUs (AMD EPYC).", "RPBE relaxation and displacements, in VASP, in the small cell (72 atoms): 371 s on 16 vCPUs (AMD EPYC).", "r²SCAN single point at another spin, in VASP, in the small cell (72 atoms): 214 s on 16 vCPUs (AMD EPYC)."]}